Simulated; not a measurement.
{"formula": "MgPt2Zn3", "space_group": "P6/mmm", "property": "plasma frequency and Fermi velocity", "method": {"name": "r²SCAN", "program": "The DFT code and BoltzTraP2 26.3.1", "known_error": "In our tests on 28 metals, its plasma frequencies missed the measured ones by 13% in the median and were mostly too high, most of all in the magnets Fe and FeSn, at 1.7 and 2.6 times the measured."}, "notes": ["BoltzTraP2 interpolated the bands from 2720 irreducible k-points. The sums over the Fermi surface are at 300 K, without spin–orbit coupling. The plasma frequency is Drude's, unscreened. All electrons are taken to have one mean free path λ, which isn't calculated. Correlations that make electrons heavier are left out."], "structure": {"cell": {"a": 9.129, "c": 4.143}, "sites": [["Mg", "1a", 0, 0, 0], ["Mg", "2d", "1/3", "2/3", 0.5], ["Pt", "6l", 0.1866, 0.3732, 0], ["Zn", "3f", 0.5, 0, 0], ["Zn", "6k", 0.2939, 0, 0.5]], "relaxed_in": "r²SCAN", "starting_structure": "a guess, made by putting other elements into a known structure and scaling its cell"}, "values": {"plasma_frequency_eV": 5.25, "rms_fermi_velocity_1e5_m_per_s": 7.14, "resistivity_times_mean_free_path_1e-16_ohm_m2": 14.1, "lowest_plasma_frequency_eV": 4.08, "highest_plasma_frequency_eV": 7.03, "resistivity_times_mean_free_path_along_best_axis_1e-16_ohm_m2": 9.48, "resistivity_times_mean_free_path_along_worst_axis_1e-16_ohm_m2": 18.7}, "ground_state": {"method": "r²SCAN", "program": "dft", "energy_above_hull_meV_per_atom": 56, "magnetic_order": "none"}, "notes_on_the_results": {"notes": ["The plasma frequency is 4.08 eV in the ab plane and 7.03 along c, with a root mean square of 5.25. On their own k-mesh, these sums have 0.34 states per eV and atom at the Fermi level.", "The resistivity times λ is 18.7 × 10⁻¹⁶ Ω m² in the ab plane and 9.48 along c, with a harmonic mean of 14.1."]}, "run_times": {"this_property": ["r²SCAN single point with band energies, 14 runs (18 atoms, 250 k-points): from 11 s (bands at 30 k-points) to 2.3 min (bands at 320 k-points) on 16 vCPUs, summing to 12 min.", "BoltzTraP2, band interpolation and Boltzmann transport, 6 runs (18 atoms, 7 bands): from 7 s (30 irreducible k-points) to 98 s (2,720 irreducible k-points) on 4 vCPUs (AMD EPYC), summing to 2.6 min.", "Together these used 3.5 vCPU-hours."]}}